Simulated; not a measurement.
{"series": "Wet etching by ClO⁻, as an oxidant, with 3 further water molecules: Ge–SiH₃, with H or OH on the centre", "what_changes": "the number of OH groups on the centre", "about": "These values are gathered from the members' own records, and the series may have further members that aren't given here. A pair of members is compared in the methods that have both. The methods disagree on it if two put it in opposite orders, each by more than any stated margin, and it's otherwise too close to tell if one is within that margin. Signs are counted likewise. A percentage is null where the mean size is within the margin. Agreement between methods doesn't show that they're right.", "quantities": [{"quantity": "the free-energy barrier at 25 °C, in kJ/mol, as the largest rise from the separate reactants, their complex or an intermediate", "methods_and_checks": ["Each cluster is a free molecule, whose name gives the bond that breaks after a dash, or as atoms 1 and 2 of its SMILES, and one step's rate isn't a film's etch rate. The functionals' values are def2-TZVPD single points by PySCF 2.15.1, in SMD water unless another continuum is named, on B3LYP-D4's structures, which a learned potential proposed, and with B3LYP-D4's vibrations. Any CCSD(T) is Psi4 1.11's DLPNO, with MP2's correction to the basis limit and ωB97M-V's solvation. The separate reactants are the cluster alone, and the etchant with its waters, each at 1 mol/L but for water, which is pure. Every method's barrier is along the path whose top is the lowest found by ωB97M-V, though it may start from a minimum beside that path, and every method's highest free energy is on that same path, which needn't be the lowest by the other methods. These calculations missed their check against measurements. ωB97M-V's barriers are 13 kJ/mol (17%) off on average for molecules in water, and order 49 of 53 clearly different pairs rightly, but its differences are about as far off as the measured ones are large. Against films' etch rates it's 27 kJ/mol (30%) off for Si, Ge and their compounds, and 44 (54%) too low for metals' oxides. It orders only 24 of 35 clear pairs of films rightly, and wrongly makes nitride faster than silica in dilute HF, and Ge slower than Si in H₂O₂.", "The products' complex is the lowest oxidised form that was found, which may lie further steps beyond the last saddle.", "The search sought only the transfer of the oxidant's O, and not of its Cl, which may be much faster."], "members": [{"member": "GeH₃–SiH₃", "note": "Oxidation in one step. Its record lists a doubt.", "ωB97M-V": 61.9, "PBE0-D3(BJ)": 54.0, "r²SCAN-D4": 31.8, "LC-ωPBE-D3(BJ)": 84.2, "CCSD(T)": 59.8, "ωB97M-V in C-PCM": 58.8}, {"member": "GeH₂(OH)–SiH₃", "note": "Oxidation in several steps.", "ωB97M-V": 45.5, "LC-ωPBE-D3(BJ)": 52.6, "CCSD(T)": 51.9, "ωB97M-V in C-PCM": 39.0}, {"member": "GeH(OH)₂–SiH₃", "note": "Oxidation in several steps.", "ωB97M-V": 50.5, "PBE0-D3(BJ)": 38.5, "r²SCAN-D4": 27.8, "LC-ωPBE-D3(BJ)": 76.2, "ωB97M-V in C-PCM": 41.4}, {"member": "Ge(OH)₃–SiH₃", "note": "Oxidation in several steps.", "ωB97M-V": 32.3, "PBE0-D3(BJ)": 33.5, "r²SCAN-D4": 28.3, "LC-ωPBE-D3(BJ)": 41.7, "ωB97M-V in C-PCM": 21.6}]}, {"quantity": "the path's highest free energy above the separate reactants at 25 °C, in kJ/mol", "methods_and_checks": ["Each cluster is a free molecule, whose name gives the bond that breaks after a dash, or as atoms 1 and 2 of its SMILES, and one step's rate isn't a film's etch rate. The functionals' values are def2-TZVPD single points by PySCF 2.15.1, in SMD water unless another continuum is named, on B3LYP-D4's structures, which a learned potential proposed, and with B3LYP-D4's vibrations. Any CCSD(T) is Psi4 1.11's DLPNO, with MP2's correction to the basis limit and ωB97M-V's solvation. The separate reactants are the cluster alone, and the etchant with its waters, each at 1 mol/L but for water, which is pure. Every method's barrier is along the path whose top is the lowest found by ωB97M-V, though it may start from a minimum beside that path, and every method's highest free energy is on that same path, which needn't be the lowest by the other methods. These calculations missed their check against measurements. ωB97M-V's barriers are 13 kJ/mol (17%) off on average for molecules in water, and order 49 of 53 clearly different pairs rightly, but its differences are about as far off as the measured ones are large. Against films' etch rates it's 27 kJ/mol (30%) off for Si, Ge and their compounds, and 44 (54%) too low for metals' oxides. It orders only 24 of 35 clear pairs of films rightly, and wrongly makes nitride faster than silica in dilute HF, and Ge slower than Si in H₂O₂.", "The products' complex is the lowest oxidised form that was found, which may lie further steps beyond the last saddle.", "The search sought only the transfer of the oxidant's O, and not of its Cl, which may be much faster."], "members": [{"member": "GeH₃–SiH₃", "ωB97M-V": 61.9, "PBE0-D3(BJ)": 54.0, "r²SCAN-D4": 31.8, "LC-ωPBE-D3(BJ)": 84.2, "CCSD(T)": 59.8, "ωB97M-V in C-PCM": 58.8}, {"member": "GeH₂(OH)–SiH₃", "ωB97M-V": 45.5, "LC-ωPBE-D3(BJ)": 52.6, "CCSD(T)": 51.9, "ωB97M-V in C-PCM": 39.0}, {"member": "GeH(OH)₂–SiH₃", "ωB97M-V": 50.5, "PBE0-D3(BJ)": 38.5, "r²SCAN-D4": 27.8, "LC-ωPBE-D3(BJ)": 76.2, "ωB97M-V in C-PCM": 41.4}, {"member": "Ge(OH)₃–SiH₃", "ωB97M-V": 32.3, "PBE0-D3(BJ)": 33.5, "r²SCAN-D4": 28.3, "LC-ωPBE-D3(BJ)": 41.7, "ωB97M-V in C-PCM": 21.6}]}]}